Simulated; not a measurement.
{"formula": "Co3Ta2S8", "space_group": "Pbam", "property": "Bader charges", "method": {"name": "r²SCAN, with Bader's analysis of the density", "program": "our DFT code", "known_error": "In our tests on over 100 crystals, our DFT code's and VASP's mean charges of an element differed by 0.01 e in the median, and by about 0.3 e at most, in perchlorates, where our DFT code's match a calculation with all the electrons."}, "notes": ["Sites are numbered by element in the order of the structure's list, and are given only where an element's atoms differ by 0.05 e or more.", "A Bader charge is not an oxidation state: in a salt it's usually smaller, and in an alloy it also counts how the atoms share the space.", "Our own script averages the atoms' charges, and gives any maximum of the density on a bond between two like atoms of a non-metal or metalloid to those atoms.", "Electrons between the atoms, as in an electride, count as an atom's unless the density has a maximum there.", "The values leave out spin–orbit coupling.", "The remaining notes are on the crystal's structure and ground state.", "Without a U, r²SCAN can turn an insulating sulfide or selenide with moments into a metal, as r²SCAN did GaV₄S₈ in our tests, though most such metals had no gap in HSE06 either.", "r²SCAN can give a metal moments that are too large, or that the real one lacks, and can choose the wrong order."], "values": {"mean_charges_e": {"Co": 0.64, "Ta": 1.94, "S": -0.72}, "charges_of_unlike_sites_e": {"S1": -0.85, "S2": -0.8, "S3": -0.62, "S4": -0.62}, "mean_basin_volumes_Å3": {"Co": 10.9, "Ta": 11.9, "S": 23.3}}, "structure": {"cell": {"a": 10.379, "b": 14.386, "c": 3.276}, "sites": [["Co", "2a", 0, 0, 0], ["Co", "4g", 0.1436, 0.2667, 0], ["Ta", "4h", 0.1897, 0.8751, 0.5], ["S", "4g", 0.0147, 0.8461, 0], ["S", "4g", 0.2125, 1.0011, 0], ["S", "4h", 0.0769, 0.361, 0.5], ["S", "4h", 0.2314, 0.7099, 0.5]], "relaxed_in": "r²SCAN", "starting_structure": "a guess, made by putting other elements into another crystal's structure, and relaxing or resizing it with learned potentials"}, "ground_state": {"method": "r²SCAN", "program": "our DFT code", "energy_above_hull_meV_per_atom": 72, "magnetic_order": "ferromagnetic"}, "run_times": {"this_property": ["Our DFT code, r²SCAN single point with Bader charges (26 atoms, 192 k-points, spin-polarised): 1.9 min on 16 vCPUs (AMD EPYC)."]}}